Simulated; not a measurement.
{"formula": "Ba3CdRuO6", "space_group": "R-3c", "property": "Bader charges", "method": {"name": "r²SCAN, with Bader's analysis of the density", "program": "our DFT code", "known_error": "In our tests on over 100 crystals, our DFT code's and VASP's mean charges of an element differed by 0.01 e in the median, and by about 0.3 e at most, in perchlorates, where our DFT code's match a calculation with all the electrons."}, "notes": ["A Bader charge is not an oxidation state: in a salt it's usually smaller, and in an alloy it also counts how the atoms share the space.", "Our own script averages the atoms' charges, and gives any maximum of the density on a bond between two like atoms of a non-metal or metalloid to those atoms.", "The remaining notes are on the crystal's structure and ground state.", "r²SCAN can choose the wrong magnetic order, or give one to a crystal that really has none."], "caution": "The crystal's structure or ground state is in some doubt; see the notes after the results.", "values": {"mean_charges_e": {"Ba": 1.54, "Cd": 1.17, "Ru": 1.74, "O": -1.26}, "mean_basin_volumes_Å3": {"Ba": 23.0, "Cd": 16.5, "Ru": 10.6, "O": 13.5}}, "structure": {"cell": {"a": 10.176, "c": 11.871}, "sites": [["Ba", "18e", 0.3604, 0, 0.25], ["Cd", "6a", 0, 0, 0.25], ["Ru", "6b", 0, 0, 0], ["O", "36f", 0.0168, 0.1663, 0.3958]], "relaxed_in": "r²SCAN", "starting_structure": "a guess, made by putting other elements into another crystal's structure, and relaxing or resizing it with learned potentials"}, "ground_state": {"method": "r²SCAN", "program": "our DFT code", "energy_above_hull_meV_per_atom": 0, "magnetic_order": "ferromagnetic", "kind_of_order_is_decided_in_this_method": false}, "notes_on_the_results": {"notes": ["The remaining notes are on the crystal's structure and ground state.", "The magnetic order is undecided, since the lowest states are too close to rank with confidence.", "A distortion to a lower symmetry strains the crystal by up to 1.4% and shifts atoms by up to 0.07 Å, which is averaged out in the structure that is given.", "Without a U, the gap in r²SCAN of a compound with moments on an open d shell can be several times too narrow.", "The ground state leaves out spin–orbit coupling, which is strong on Ru, and can change or remove the moments, and with them the order and any gap."]}, "run_times": {"this_property": ["Our DFT code, r²SCAN single point with Bader charges (22 atoms, 120 k-points, spin-polarised): 68 s on 16 vCPUs (Intel Xeon)."]}}